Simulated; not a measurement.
{"material": "amorphous Sb₂₂Ge₁₉Se₅₉", "family": "chalcogenide glasses", "design": {"Ge": 19, "As": 0, "Sb": 22, "Si": 0, "Ga": 0, "chalcogens": {"Se": 100}}, "nominal_atomic_percent": {"Sb": 22, "Ge": 19, "Se": 59.0}, "method": "One small cell of this glass, which a learned potential quenched from the melt. r²SCAN-D3 in the DFT code relaxed the atoms without spin, in a cell whose volume the potential had set, and HSE06 was run on the result. A gap lies between a cell's highest filled and lowest empty levels at Γ. The gap without tail states leaves about four orbitals per hundred atoms out of each band. The formation energy is from the elements' crystals, with no correction. The quench is many orders of magnitude faster than any real melt's, and the glass has no hydrogen or pores, so a deposited film may be denser or lighter. This composition may crystallise or unmix when it is really melted. In tests r²SCAN-D3 lowered the potential's resting cells by 20 to 75 meV/atom, so the potential's structures are approximate.", "check_against_measurements": "None of these values has been checked against measurements.", "atoms_in_the_cell": {"Ge": 16, "Sb": 18, "Se": 48}, "shows_crystalline_order": false, "formation_energy_ev_per_atom": -0.182, "r2scan_gap_ev": 1.161, "r2scan_gap_without_tail_states_ev": 1.583, "hse06_gap_ev": 1.551, "hse06_gap_without_tail_states_ev": 2.002, "relaxation": {"converged": true, "steps": 35, "energy_change_ev": -4.914, "largest_force_left_ev_per_angstrom": 0.067}, "structure_from_the_learned_potential": {"cubic_cell_side_angstrom": 13.577, "positions_angstrom": {"Ge": [[2.822, 0.268, 8.33], [4.023, 5.584, 0.431], [11.452, 11.779, 11.119], [3.461, 3.891, 12.015], [2.245, 7.346, 11.626], [13.357, 0.523, 9.891], [8.197, 4.296, 4.409], [3.486, 11.355, 10.289], [7.45, 5.804, 7.928], [0.762, 7.072, 5.631], [12.207, 9.479, 6.148], [1.273, 3.447, 1.343], [8.591, 9.828, 1.485], [9.314, 11.823, 7.944], [9.363, 4.815, 10.687], [0.786, 10.624, 3.405]], "Sb": [[4.139, 7.909, 8.624], [4.192, 9.596, 2.868], [7.288, 9.481, 6.111], [0.504, 3.301, 7.592], [13.065, 8.218, 9.704], [8.422, 6.151, 0.68], [8.383, 1.683, 7.197], [10.738, 2.218, 12.795], [12.762, 3.282, 3.913], [3.034, 3.752, 9.127], [9.088, 9.351, 10.939], [2.246, 12.621, 1.055], [6.019, 11.952, 13.16], [6.884, 1.866, 10.894], [6.204, 2.482, 1.087], [9.464, 12.032, 3.865], [6.738, 0.813, 4.743], [5.115, 6.493, 4.644]], "Se": [[7.052, 11.853, 7.235], [5.497, 7.25, 2.123], [5.311, 0.435, 2.292], [8.888, 0.915, 3.32], [3.466, 11.666, 7.813], [5.853, 12.136, 10.588], [9.149, 12.128, 10.428], [1.36, 4.001, 5.243], [4.566, 1.859, 8.105], [7.34, 9.52, 13.006], [9.178, 4.142, 2.234], [0.853, 0.773, 7.061], [7.752, 6.544, 5.232], [1.205, 9.451, 11.246], [0.676, 9.084, 7.426], [6.999, 4.5, 11.042], [1.686, 8.403, 3.51], [10.394, 2.678, 10.261], [3.753, 10.662, 13.545], [4.25, 5.497, 7.596], [2.71, 12.068, 3.636], [1.25, 3.075, 12.597], [0.172, 11.07, 1.169], [8.222, 1.219, 13.11], [4.545, 7.262, 11.132], [10.158, 11.587, 1.414], [11.263, 9.711, 12.296], [12.66, 11.448, 4.897], [1.993, 6.916, 0.332], [10.433, 5.832, 12.565], [12.022, 7.488, 4.916], [6.041, 3.343, 4.511], [9.767, 6.197, 8.815], [7.149, 10.758, 3.185], [0.502, 1.511, 2.471], [3.43, 3.998, 2.215], [9.692, 7.867, 2.159], [12.297, 0.028, 12.45], [13.204, 5.013, 2.043], [4.657, 9.063, 5.517], [12.878, 11.755, 9.267], [6.778, 8.261, 8.509], [2.217, 0.128, 10.662], [0.902, 6.04, 10.142], [10.445, 0.099, 7.009], [9.767, 3.502, 5.993], [10.188, 9.609, 7.501], [4.719, 1.799, 12.519]]}}, "structure_relaxed_by_dft": {"cubic_cell_side_angstrom": 13.577, "positions_angstrom": {"Ge": [[3.024, 0.149, 8.457], [3.738, 5.534, 13.573], [11.308, 11.493, 10.902], [2.714, 3.74, 11.917], [2.18, 7.608, 11.447], [13.457, 0.292, 10.162], [8.274, 4.282, 4.555], [3.985, 11.307, 10.364], [7.393, 5.975, 7.953], [1.493, 7.258, 6.039], [12.419, 9.117, 6.035], [0.815, 3.199, 1.427], [8.463, 10.181, 1.285], [9.575, 11.739, 7.793], [9.475, 4.765, 10.797], [0.792, 10.085, 3.075]], "Sb": [[4.435, 7.98, 8.574], [4.243, 9.232, 2.874], [8.571, 10.298, 4.728], [0.334, 2.812, 7.79], [13.284, 8.781, 9.37], [8.369, 6.62, 0.08], [8.367, 1.561, 7.465], [10.474, 2.325, 13.029], [12.497, 3.51, 4.144], [2.765, 3.864, 9.142], [9.087, 8.335, 11.075], [2.185, 12.73, 1.343], [6.042, 12.346, 13.422], [6.808, 2.079, 11.11], [5.264, 2.687, 1.538], [10.219, 12.613, 3.765], [6.629, 0.764, 5.257], [5.277, 6.488, 4.775]], "Se": [[7.439, 11.565, 6.712], [5.504, 7.147, 2.071], [4.597, 0.449, 2.427], [8.433, 0.893, 3.454], [4.035, 11.731, 7.856], [5.984, 12.806, 10.854], [9.09, 11.896, 10.118], [1.103, 4.034, 5.582], [4.477, 2.021, 8.43], [7.162, 9.972, 12.92], [9.362, 4.445, 2.566], [1.185, 0.509, 7.013], [7.855, 6.574, 5.327], [1.413, 9.806, 10.979], [0.963, 9.689, 6.953], [7.129, 4.866, 11.046], [1.744, 7.921, 3.46], [10.257, 2.527, 10.434], [3.752, 11.102, 0.022], [4.781, 5.669, 7.487], [2.253, 11.811, 3.833], [0.742, 2.557, 12.735], [0.413, 10.667, 0.879], [8.011, 1.642, 13.411], [4.51, 7.38, 11.15], [10.067, 11.899, 1.215], [11.434, 9.326, 11.928], [12.13, 9.996, 3.892], [1.74, 6.993, 0.07], [10.526, 5.164, 12.929], [12.594, 6.787, 6.093], [6.075, 3.317, 4.714], [10.179, 6.513, 9.406], [6.795, 10.916, 2.906], [13.481, 1.474, 2.751], [2.999, 4.089, 2.037], [9.581, 8.167, 1.802], [12.226, 13.179, 12.292], [13.077, 5.035, 2.137], [4.851, 8.956, 5.426], [12.756, 11.74, 9.038], [6.982, 8.371, 8.607], [2.325, 13.377, 10.73], [0.924, 6.439, 9.785], [10.525, 0.143, 6.929], [9.584, 3.575, 6.47], [10.428, 9.518, 7.356], [4.506, 2.027, 12.532]]}}, "run_times": ["a learned potential's quench at 0.5 K/ps in LAMMPS, 4 melts to a run, 4 runs (400 atoms): 4,981 to 7,204 s each on 4 vCPUs (AMD EPYC).", "a learned potential's quench of 6 small cells in LAMMPS (80 atoms): 250 s on 4 vCPUs (AMD EPYC).", "r²SCAN-D3 relaxation, 6 runs (80 to 83 atoms): 109 to 357 s each on 16 vCPUs (AMD EPYC).", "r²SCAN-D3 single point, 6 runs (80 to 83 atoms): 10 to 28 s each on 16 vCPUs (AMD EPYC, Intel Xeon).", "HSE06 single point, 6 runs (80 to 83 atoms): 29 to 88 s each on 16 vCPUs (AMD EPYC, Intel Xeon)."]}